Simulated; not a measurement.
{"series": "Diffusion of Ag in place of Ni, with one Ni vacancy, along grain boundaries of NiAl (CsCl type)", "what_changes": "the boundary", "about": "These values are gathered from the members' own records, and the series may have further members that aren't given here. A pair of members is compared in the methods that have both. The methods disagree on it if two put it in opposite orders, each by more than any stated margin, and it's otherwise too close to tell if one is within that margin. Signs are counted likewise. A percentage is null where the mean size is within the margin. Agreement between methods doesn't show that they're right.", "quantities": [{"quantity": "migration barrier in the easiest direction, in eV", "methods_and_checks": ["r²SCAN forms and saddles in the DFT code, from a learned potential's search, with the other methods as single points on those structures, scaled to their own lattices. They're at 0 K, with one defect in a small periodic cell. Each migration barrier counts from the lowest state in its own cell, so a boundary that binds the mover can have a higher one than the crystal and still carry more. A migration barrier leaves out the cost of forming the defect. Antisites weren't sought beside a guest, while one of the host's own defects stands for any small group that was found with that atom less or more. Too few measurements could be compared to pass or fail our migration barriers in conducting compounds. The mean error of r²SCAN was 1.56 eV for 3 loosely measured activation energies of guests in films of TiN (205% of their size, with all of ours too high). Such measurements disagree widely, and a film may have open gaps between its grains."], "members": [{"member": "Σ3 (112)[1-10] symmetric tilt boundary", "note": "For Ag in place of Ni, with one Ni vacancy, at the boundary: in this narrow cell it can travel through its periodic image, by a closed row of displaced atoms or by leaving a part of itself behind, which is no lone defect's route. Such forms, and the hops whose proposed paths do so, were set aside. For Ag in place of Ni, with one Ni vacancy, at the boundary: its route along [1-10] passes a form with an atom on another element's site, and such routes weren't sought systematically.", "r²SCAN": 2.61, "PBEsol": 2.47, "RPBE": 2.26}, {"member": "Σ3 (111)[1-10] symmetric tilt boundary", "note": "At the boundary a lone Ni vacancy's lowest route passes through antisites in r²SCAN. Those weren't sought systematically beside the guest, so the guest's barrier may be too high, and its values don't compare with that vacancy's.", "r²SCAN": 2.71, "PBEsol": 2.71, "RPBE": 2.45}, {"member": "Σ5 (310)[001] symmetric tilt boundary", "note": "At the boundary a lone Ni vacancy's lowest route passes through antisites in r²SCAN. Those weren't sought systematically beside the guest, so the guest's barrier may be too high, and its values don't compare with that vacancy's.", "r²SCAN": 2.16, "PBEsol": 2.09, "RPBE": 1.9}], "agreement": {"margin": 0.05, "all methods": {"on_each_member's_sign": {"agree": 3, "disagree": 0}, "on_each_pair's_order": {"agree": 3, "disagree": 0}}, "PBEsol against r²SCAN": {"on_each_member's_sign": {"agree": 3, "disagree": 0}, "on_each_pair's_order": {"agree": 3, "disagree": 0}, "mean_difference": -0.07, "mean_absolute_difference_as_percent_of_the_mean_size": 2.8, "mean_absolute_difference_in_changes_between_members_as_percent_of_their_mean_size": 25.5}, "RPBE against r²SCAN": {"on_each_member's_sign": {"agree": 3, "disagree": 0}, "on_each_pair's_order": {"agree": 3, "disagree": 0}, "mean_difference": -0.29, "mean_absolute_difference_as_percent_of_the_mean_size": 11.6, "mean_absolute_difference_in_changes_between_members_as_percent_of_their_mean_size": 16.4}}}, {"quantity": "segregation energy of the lowest state, in eV (negative where it's bound)", "methods_and_checks": ["r²SCAN forms and saddles in the DFT code, from a learned potential's search, with the other methods as single points on those structures, scaled to their own lattices. They're at 0 K, with one defect in a small periodic cell. Each migration barrier counts from the lowest state in its own cell, so a boundary that binds the mover can have a higher one than the crystal and still carry more. A migration barrier leaves out the cost of forming the defect. Antisites weren't sought beside a guest, while one of the host's own defects stands for any small group that was found with that atom less or more. Too few measurements could be compared to pass or fail our migration barriers in conducting compounds. The mean error of r²SCAN was 1.56 eV for 3 loosely measured activation energies of guests in films of TiN (205% of their size, with all of ours too high). Such measurements disagree widely, and a film may have open gaps between its grains. "], "members": [{"member": "Σ3 (112)[1-10] symmetric tilt boundary", "note": "For Ag in place of Ni, with one Ni vacancy, at the boundary: in this narrow cell it can travel through its periodic image, by a closed row of displaced atoms or by leaving a part of itself behind, which is no lone defect's route. Such forms, and the hops whose proposed paths do so, were set aside. For Ag in place of Ni, with one Ni vacancy, at the boundary: its route along [1-10] passes a form with an atom on another element's site, and such routes weren't sought systematically.", "r²SCAN": -0.51, "PBEsol": -0.47, "RPBE": -0.47}, {"member": "Σ3 (111)[1-10] symmetric tilt boundary", "note": "At the boundary a lone Ni vacancy's lowest route passes through antisites in r²SCAN. Those weren't sought systematically beside the guest, so the guest's barrier may be too high, and its values don't compare with that vacancy's.", "r²SCAN": -0.89, "PBEsol": -0.87, "RPBE": -0.86}, {"member": "Σ5 (310)[001] symmetric tilt boundary", "note": "At the boundary a lone Ni vacancy's lowest route passes through antisites in r²SCAN. Those weren't sought systematically beside the guest, so the guest's barrier may be too high, and its values don't compare with that vacancy's.", "r²SCAN": -1.57, "PBEsol": -1.49, "RPBE": -1.44}], "agreement": {"margin": 0.05, "all methods": {"on_each_member's_sign": {"agree": 3, "disagree": 0}, "on_each_pair's_order": {"agree": 3, "disagree": 0}}, "PBEsol against r²SCAN": {"on_each_member's_sign": {"agree": 3, "disagree": 0}, "on_each_pair's_order": {"agree": 3, "disagree": 0}, "mean_difference": 0.0467, "mean_absolute_difference_as_percent_of_the_mean_size": 4.7, "mean_absolute_difference_in_changes_between_members_as_percent_of_their_mean_size": 5.7}, "RPBE against r²SCAN": {"on_each_member's_sign": {"agree": 3, "disagree": 0}, "on_each_pair's_order": {"agree": 3, "disagree": 0}, "mean_difference": 0.0667, "mean_absolute_difference_as_percent_of_the_mean_size": 6.7, "mean_absolute_difference_in_changes_between_members_as_percent_of_their_mean_size": 9.4}}}, {"quantity": "migration barrier in the easiest direction less the perfect crystal's, in eV", "methods_and_checks": ["r²SCAN forms and saddles in the DFT code, from a learned potential's search, with the other methods as single points on those structures, scaled to their own lattices. They're at 0 K, with one defect in a small periodic cell. Each migration barrier counts from the lowest state in its own cell, so a boundary that binds the mover can have a higher one than the crystal and still carry more. A migration barrier leaves out the cost of forming the defect. Antisites weren't sought beside a guest, while one of the host's own defects stands for any small group that was found with that atom less or more. Too few measurements could be compared to pass or fail our migration barriers in conducting compounds. The mean error of r²SCAN was 1.56 eV for 3 loosely measured activation energies of guests in films of TiN (205% of their size, with all of ours too high). Such measurements disagree widely, and a film may have open gaps between its grains."], "members": [{"member": "Σ3 (112)[1-10] symmetric tilt boundary", "note": "For Ag in place of Ni, with one Ni vacancy, at the boundary: in this narrow cell it can travel through its periodic image, by a closed row of displaced atoms or by leaving a part of itself behind, which is no lone defect's route. Such forms, and the hops whose proposed paths do so, were set aside. For Ag in place of Ni, with one Ni vacancy, at the boundary: its route along [1-10] passes a form with an atom on another element's site, and such routes weren't sought systematically.", "r²SCAN": -0.12, "PBEsol": -0.12, "RPBE": -0.07}, {"member": "Σ3 (111)[1-10] symmetric tilt boundary", "note": "At the boundary a lone Ni vacancy's lowest route passes through antisites in r²SCAN. Those weren't sought systematically beside the guest, so the guest's barrier may be too high, and its values don't compare with that vacancy's.", "r²SCAN": -0.02, "PBEsol": 0.12, "RPBE": 0.12}, {"member": "Σ5 (310)[001] symmetric tilt boundary", "note": "At the boundary a lone Ni vacancy's lowest route passes through antisites in r²SCAN. Those weren't sought systematically beside the guest, so the guest's barrier may be too high, and its values don't compare with that vacancy's.", "r²SCAN": -0.57, "PBEsol": -0.5, "RPBE": -0.43}], "agreement": {"margin": 0.05, "all methods": {"on_each_member's_sign": {"agree": 2, "disagree": 0, "too_close_to_tell": 1}, "on_each_pair's_order": {"agree": 3, "disagree": 0}}, "PBEsol against r²SCAN": {"on_each_member's_sign": {"agree": 2, "disagree": 0, "too_close_to_tell": 1}, "on_each_pair's_order": {"agree": 3, "disagree": 0}, "mean_difference": 0.07, "mean_absolute_difference_as_percent_of_the_mean_size": 29.6, "mean_absolute_difference_in_changes_between_members_as_percent_of_their_mean_size": 25.5}, "RPBE against r²SCAN": {"on_each_member's_sign": {"agree": 2, "disagree": 0, "too_close_to_tell": 1}, "on_each_pair's_order": {"agree": 3, "disagree": 0}, "mean_difference": 0.11, "mean_absolute_difference_as_percent_of_the_mean_size": 46.5, "mean_absolute_difference_in_changes_between_members_as_percent_of_their_mean_size": 16.4}}}, {"quantity": "activation energy of that mover's dilute flux in the easiest direction less the perfect crystal's, in eV (with the segregation energy counted)", "methods_and_checks": ["r²SCAN forms and saddles in the DFT code, from a learned potential's search, with the other methods as single points on those structures, scaled to their own lattices. They're at 0 K, with one defect in a small periodic cell. Each migration barrier counts from the lowest state in its own cell, so a boundary that binds the mover can have a higher one than the crystal and still carry more. A migration barrier leaves out the cost of forming the defect. Antisites weren't sought beside a guest, while one of the host's own defects stands for any small group that was found with that atom less or more. Too few measurements could be compared to pass or fail our migration barriers in conducting compounds. The mean error of r²SCAN was 1.56 eV for 3 loosely measured activation energies of guests in films of TiN (205% of their size, with all of ours too high). Such measurements disagree widely, and a film may have open gaps between its grains. "], "members": [{"member": "Σ3 (112)[1-10] symmetric tilt boundary", "note": "For Ag in place of Ni, with one Ni vacancy, at the boundary: in this narrow cell it can travel through its periodic image, by a closed row of displaced atoms or by leaving a part of itself behind, which is no lone defect's route. Such forms, and the hops whose proposed paths do so, were set aside. For Ag in place of Ni, with one Ni vacancy, at the boundary: its route along [1-10] passes a form with an atom on another element's site, and such routes weren't sought systematically.", "r²SCAN": -0.64, "PBEsol": -0.59, "RPBE": -0.54}, {"member": "Σ3 (111)[1-10] symmetric tilt boundary", "note": "At the boundary a lone Ni vacancy's lowest route passes through antisites in r²SCAN. Those weren't sought systematically beside the guest, so the guest's barrier may be too high, and its values don't compare with that vacancy's.", "r²SCAN": -0.91, "PBEsol": -0.74, "RPBE": -0.74}, {"member": "Σ5 (310)[001] symmetric tilt boundary", "note": "At the boundary a lone Ni vacancy's lowest route passes through antisites in r²SCAN. Those weren't sought systematically beside the guest, so the guest's barrier may be too high, and its values don't compare with that vacancy's.", "r²SCAN": -2.14, "PBEsol": -2.0, "RPBE": -1.87}], "agreement": {"margin": 0.05, "all methods": {"on_each_member's_sign": {"agree": 3, "disagree": 0}, "on_each_pair's_order": {"agree": 3, "disagree": 0}}, "PBEsol against r²SCAN": {"on_each_member's_sign": {"agree": 3, "disagree": 0}, "on_each_pair's_order": {"agree": 3, "disagree": 0}, "mean_difference": 0.12, "mean_absolute_difference_as_percent_of_the_mean_size": 9.8, "mean_absolute_difference_in_changes_between_members_as_percent_of_their_mean_size": 8.0}, "RPBE against r²SCAN": {"on_each_member's_sign": {"agree": 3, "disagree": 0}, "on_each_pair's_order": {"agree": 3, "disagree": 0}, "mean_difference": 0.18, "mean_absolute_difference_as_percent_of_the_mean_size": 14.6, "mean_absolute_difference_in_changes_between_members_as_percent_of_their_mean_size": 11.3}}}]}